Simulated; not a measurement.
{"title": "Ordered monolayers of R–NH₂ (R = octadecyl) on bare β-Mo₂N(001)", "method": "Plane-wave PAW DFT in VASP 6.6.1, at 0 K with no vibrations. rev-vdW-DF2 relaxed the structures, and r²SCAN+rVV10, optB88-vdW and BEEF-vdW are single points on those. The three vdW-DFs use VASP's recommended PAW datasets at 500 eV, and r²SCAN+rVV10 harder ones at 600 eV. The single points have real-space projectors, a dipole correction and on a metal a finer mesh of k-points than the relaxations. Smearing is Gaussian, of 0.15 eV on a metal and otherwise 0.03, and energies are extrapolated to none. At each density, rigid molecules with extended chains were packed from random starts, the learned potential PET-MAD-S with D3 relaxed and varied the best of those, and DFT relaxed the lowest few. The free molecule is the lowest of up to four conformers, with its chain extended.", "known_errors": "This kind of calculation missed our marks against measured monolayers, each of which was compared at its measured density, or else at the one with the lowest energy per molecule. For 33 layers the change of work function was off by 0.5 to 0.6 eV (69 to 87%, by the functional), mostly too negative, which is about as poor as guessing one value. Only 8 of those were measured from a clean face, and there rev-vdW-DF2 was off by 0.4 eV (56%). The tilts of 22 were off by 23° (109%), mostly too large. The thicknesses of 13 were off by 18%, and the densities of 18 by 19%, both mostly too small. The energies are unchecked. A second, harder search of 55 random layers found a packing over 0.1 eV lower for 3 of them, by up to 0.3 eV (16%). It moved their changes of work function, which depend strongly on the packing, by about 0.14 eV (12%) on average, and by up to 1.6 eV. Finer k-points moved 16 layers' energies by at most 0.02 eV (0.3% on average). The layer is a perfect crystal with at most three molecules in its cell, on a flat face. So small a cell can space the heads unevenly, which overstates a layer's crowding. A real layer has disordered chains, domains and pinholes, and may rebuild the face, as thiolates do on Cu, Ag and Au by binding adatoms. The search started from the stated form of the head, with acidic protons free to move, so another form may be lower. No barrier to forming the layer, or to its falling apart, was calculated. The energies leave out the entropy that a gas loses on binding, and any solvent, so they don't by themselves say which density forms. ", "face": {"name": "bare β-Mo₂N(001)", "made": "The slab was cut from the bulk crystal, with 4 atomic layers. The lowest 2 are held at the bulk's places. The best arrangements from annealing with the learned potential PET-MAD-S were at most 0.01 eV lower in DFT. It keeps the lattice constants of r²SCAN+rVV10, and was relaxed again in each layer's own cell.", "caveat": "In r²SCAN+rVV10 this slab is slightly lower with weak magnetic moments, which may be an artefact of the functional. The values here are with no spin.", "known_error": "The values are for the face as it was prepared, unless a doubt says otherwise. "}, "molecule": {"formula": "C₁₈H₃₉N", "smiles": "NCCCCCCCCCCCCCCCCCC", "R": "octadecyl"}, "equation": "R–NH₂ → RNH₂*", "notation": "* marks what is on the face, and a negative energy is downhill from the clean face and the gas. A tilt is from the face's normal, and the thickness runs from the clean face's highest atom to each molecule's highest, both other than H, and is averaged over the cell's molecules. The change of work function is that of the vacuum level over the face, against that under the slab.", "layers": [{"molecules_per_nm²": 5.54, "area_per_molecule_Å²": 18.0, "molecules_in_the_cell": 1, "k_points": "10×10", "energy_of_the_equation_per_molecule_eV": {"rev-vdW-DF2": -2.4, "r²SCAN+rVV10": -2.54, "optB88-vdW": -3.06, "BEEF-vdW": -1.55}, "energy_per_area_in_rev-vdW-DF2_eV_per_nm²": -13.3, "change_of_work_function_eV": {"rev-vdW-DF2": -2.52, "r²SCAN+rVV10": -2.54, "optB88-vdW": -2.52}, "work_function_of_the_clean_slab_eV": {"rev-vdW-DF2": 4.14, "r²SCAN+rVV10": 3.81, "optB88-vdW": 4.15, "BEEF-vdW": 4.06}, "tilt_of_each_tail_degrees": [22], "thickness_Å": 23.3, "gauche_bonds_within_the_cell's_tails": 0, "each_molecule's_bonds_to_the_face_Å": ["N–Mo 2.30"], "packings_relaxed_with_the_potential": 72, "DFT's_other_packings_above_it_eV_per_molecule": [0.01, 0.05]}, {"molecules_per_nm²": 3.69, "area_per_molecule_Å²": 27.1, "molecules_in_the_cell": 2, "k_points": "5×7", "energy_of_the_equation_per_molecule_eV": {"rev-vdW-DF2": -2.63, "r²SCAN+rVV10": -2.76, "optB88-vdW": -3.26, "BEEF-vdW": -1.82}, "energy_per_area_in_rev-vdW-DF2_eV_per_nm²": -9.7, "change_of_work_function_eV": {"rev-vdW-DF2": -2.08, "r²SCAN+rVV10": -2.06, "optB88-vdW": -2.08}, "work_function_of_the_clean_slab_eV": {"rev-vdW-DF2": 4.13, "r²SCAN+rVV10": 3.8, "optB88-vdW": 4.15, "BEEF-vdW": 4.06}, "tilt_of_each_tail_degrees": [52, 52], "thickness_Å": 16.2, "gauche_bonds_within_the_cell's_tails": 0, "each_molecule's_bonds_to_the_face_Å": ["N–Mo 2.31", "N–Mo 2.27"], "packings_relaxed_with_the_potential": 80, "DFT's_other_packings_above_it_eV_per_molecule": [0.04, 0.09]}], "between_the_densities": {"molecules_per_nm²_with_the_lowest_energy_per_molecule": {"rev-vdW-DF2": 3.69, "r²SCAN+rVV10": 3.69, "optB88-vdW": 3.69, "BEEF-vdW": 3.69}, "one_density_is_within_0.05_eV_of_the_lowest_in_every_method": true, "energy_of_each_added_molecule_eV": {"from 3.69 to 5.54 per nm²": {"rev-vdW-DF2": -2.0, "r²SCAN+rVV10": -2.1, "optB88-vdW": -2.7, "BEEF-vdW": -1.0}}, "note": "An added molecule's energy is a small difference between two layers, which magnifies their errors several times."}, "structure_of_one_layer": {"molecules_per_nm²": 5.54, "cell_Å": [[3.004, -3.004, 0.0], [3.004, 3.004, 0.0], [0.0, 0.0, 48.0]], "atoms_Å": ["Mo 3.00 0.00 1.00 held", "N 1.50 -1.50 1.11 held", "Mo 0.00 0.00 1.22 held", "Mo 1.50 1.50 2.97 held", "N 3.00 0.00 3.09 held", "Mo 1.50 -1.50 3.20 held", "Mo 2.99 -2.99 5.17", "N 1.50 1.50 5.05", "Mo 3.00 -0.00 5.32", "Mo 1.48 -1.50 6.99", "N -0.01 0.02 7.31", "Mo 1.51 1.51 7.13", "N 1.18 1.83 9.38", "C 1.39 0.84 10.45", "C 0.61 1.15 11.72", "C 0.79 0.13 12.84", "C -0.05 0.44 14.08", "C 0.12 -0.57 15.22", "C -0.74 -0.25 16.44", "C -0.57 -1.25 17.59", "C -1.44 -0.93 18.81", "C -1.27 -1.92 19.96", "C -2.13 -1.59 21.18", "C -1.96 -2.58 22.34", "C -2.83 -2.26 23.56", "C -2.65 -3.25 24.71", "C -3.51 -2.94 25.93", "C -3.32 -3.93 27.08", "C -4.19 -3.63 28.31", "C -3.97 -4.61 29.46", "C -4.83 -4.33 30.69", "H 0.17 2.05 9.29", "H 1.64 2.72 9.58", "H 2.48 0.80 10.65", "H 1.11 -0.16 10.04", "H 0.89 2.16 12.09", "H -0.47 1.21 11.46", "H 1.86 0.08 13.13", "H 0.54 -0.88 12.47", "H -1.12 0.48 13.79", "H 0.21 1.45 14.45", "H 1.18 -0.61 15.52", "H -0.13 -1.58 14.85", "H -1.80 -0.21 16.15", "H -0.49 0.77 16.81", "H 0.49 -1.28 17.89", "H -0.82 -2.27 17.23", "H -1.19 0.09 19.17", "H -2.50 -0.89 18.51", "H -1.51 -2.94 19.61", "H -0.21 -1.95 20.27", "H -1.89 -0.57 21.54", "H -3.20 -1.56 20.88", "H -2.20 -3.60 21.98", "H -0.90 -2.61 22.64", "H -3.89 -2.24 23.25", "H -2.59 -1.24 23.91", "H -1.58 -3.27 25.01", "H -2.88 -4.27 24.35", "H -4.58 -2.93 25.63", "H -3.29 -1.92 26.29", "H -3.54 -4.95 26.73", "H -2.26 -3.93 27.38", "H -5.25 -3.64 28.02", "H -3.98 -2.60 28.66", "H -4.16 -5.63 29.10", "H -2.90 -4.59 29.75", "H -5.91 -4.38 30.44", "H -4.63 -3.33 31.11", "H -4.64 -5.07 31.49"]}, "run_times": ["rev-vdW-DF2 relaxation of a molecule in VASP, with the learned potential PET-MAD-S choosing the steps, 2 runs (58 atoms): 467 to 495 s each on 32 vCPUs (AMD EPYC).", "single points of a molecule in VASP, in rev-vdW-DF2, optB88-vdW, BEEF-vdW (58 atoms): 461 s on 32 vCPUs (AMD EPYC).", "single points of a molecule in VASP, in r²SCAN+rVV10 (58 atoms): 605 s on 32 vCPUs (AMD EPYC).", "search over packings with the learned potential PET-MAD-S and D3 (70 atoms): 238 s on 16 vCPUs (Intel Xeon).", "rev-vdW-DF2 relaxation in VASP, with the learned potential PET-MAD-S choosing the steps, 6 runs (70 to 152 atoms): 1,348 to 11,430 s each on 32 vCPUs (AMD EPYC).", "rev-vdW-DF2 relaxation in VASP, with the learned potential PET-MAD-S choosing the steps, 4 runs (12 to 36 atoms): 722 to 4,669 s each on 16 vCPUs (AMD EPYC, Intel Xeon).", "single points in VASP, in rev-vdW-DF2, optB88-vdW, BEEF-vdW, 2 runs (70 to 152 atoms): 1,830 to 6,618 s each on 32 vCPUs (AMD EPYC).", "single points in VASP, in r²SCAN+rVV10, 4 runs (12 to 152 atoms): 1,509 to 10,873 s each on 32 vCPUs (AMD EPYC, Intel Xeon).", "single points in VASP, in rev-vdW-DF2, with spin, 2 runs (70 to 152 atoms): 1,129 to 2,837 s each on 32 vCPUs (AMD EPYC, Intel Xeon).", "single points in VASP, in rev-vdW-DF2, optB88-vdW, BEEF-vdW, 2 runs (12 to 36 atoms): 1,131 to 5,883 s each on 16 vCPUs (AMD EPYC).", "search over packings with the learned potential PET-MAD-S and D3 (152 atoms): 576 s on 32 vCPUs (Intel Xeon)."]}